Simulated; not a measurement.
{"property": "binding of a point defect to a dislocation", "host": "Cu", "host_structure": "fcc", "dislocation": "1/2⟨110⟩ edge dislocation", "burgers_vector": "1/2⟨110⟩, 2.52 Å long", "line": "⟨112⟩", "glide_plane": "{111}", "defect": "S in place of Cu", "series": ["Substitutes for Cu, and its vacancy, at the 1/2⟨110⟩ edge dislocation in Cu, by defect", "S in place of Cu at the dislocations of Cu, by dislocation", "Substitutional S at the 1/2⟨110⟩ edge dislocation in fcc elements, by host"], "definition": "The defect's energy in the perfect crystal less that at its best place found at the core, each over the same cell without it, so that a positive value means attraction. The defect is defined by the atoms added and removed, and may take any shape.", "cell": "A periodic cell of 744 atoms, 8.7 Å long along the line, has two straight dislocations of opposite sign. Each lies 22 Å from the nearest other, and the cell was strained to cancel its mean normal stresses across the line, which leaves shear stresses of up to 0.7 GPa. Like dislocations repeat every 39 Å on a glide plane, which makes a split or spread core narrower than a lone one. One dislocation takes the defect.", "method": "Plane-wave PAW DFT in our DFT code, at 0 K, with no vibrations or spin–orbit coupling. Every run has a cutoff of 330 eV (the middle of its fade, and below the program's default for many elements), with our DFT code's larger frozen core for Cu, and Gaussian smearing of 0.25 eV. PBEsol relaxed the structures, at its own lattice. The values in r²SCAN and RPBE are single points on those, scaled to each one's own volume. Each supercell's energy follows our DFT code's search for lower electronic states, magnetic ones included. The reference is a perfect supercell of 288 atoms with the same length along the line. Forces are under 0.02 eV/Å, with the atoms over 10 Å across the line from the defect held, on a 1×1×2 k-mesh that is shifted by a quarter step. Half-shifted meshes of 2×2×7 and 3×3×7 in the two cells, run from the same moments with no new search, change PBEsol's binding by -0.04 eV, which is added to each method's value. They also decide between places within 0.08 eV.", "search": "At the core the learned potential PET-MAD made 47 relaxations, from unlike sites and from random leaps. DFT relaxed 5 structures: the lowest of those and some sites picked for their strain or bonding. The perfect crystal was searched likewise, with 1 in DFT.", "known_errors": "This kind of calculation narrowly missed its check against measurements. r²SCAN gave 9 of 13 bindings within a factor of 1.5 (median error 18%), while H in Al, N in Fe, O in Ta and Ag in Al were 36 to 70% too weak. Differences between like cases had 13 of 16 signs right, but a median error of 53%, where 50% was allowed. That covers only the hosts Al, Fe, Ni, Cu, Ag, Ta and W. In a test with embedded-atom potentials, this cell bound a vacancy 16% more strongly in Al and 26% more strongly in Cu than a cell over twice as wide. In 5 DFT repeats, a line at least half as long again changed the binding by 0.015 eV (3%) on average. In 11 random cases, a search twice as wide and from another seed changed none by over 0.03 eV (3%). On nine bindings in Al, Cu, Mo and W, eight of them in smaller cells, r²SCAN in VASP differed by 0.012 eV (2%) on average, and by at most 0.035 eV (9%). On 27 in Al, Nb and Ta it differed by 0.029 eV (4%) on average, and most for Fe, whose moments differed too: by 0.12 eV (14%) in Ta, and by 0.23 eV in Nb, where our DFT code found no binding. In 58 tests of r²SCAN, PBEsol and RPBE on small cells, these settings gave forces within 0.5% of those at 600 eV with the default cores.", "binding_energy_eV": {"PBEsol": 0.26, "r²SCAN": 0.27, "RPBE": 0.21}, "agreement": "All find attraction. They span 0.06 eV, or 24% of their mean size.", "by_place": {"about": "PBEsol's binding at each unlike place that it relaxed, on the relaxations' mesh, plus the finer meshes' change of the best place's binding. So the other rows can be 0.1 eV off.", "columns": ["x from the core's middle (Å)", "y", "the clean site's volume (% over the crystal's)", "nearest atoms", "binding (eV)"], "rows": [[3.6, -0.7, -2.4, "11 Cu at 2.36–2.74 Å", 0.26], [4.8, -0.7, -2.5, "11 Cu at 2.37–2.69 Å", 0.25], [3.9, 1.4, 5.9, "11 Cu at 2.36–2.94 Å", 0.25], [15.9, -0.3, 0.0, "12 Cu at 2.50–2.59 Å", -0.02, "between the dislocations"], [-4.8, -2.9, -2.6, "12 Cu at 2.43–2.63 Å", -0.06]]}, "structures_in_PBEsol": {"about": "Of the main states. Atoms are given in Å from the guest, with z along the line, and at the core y normal to {111}. The crystal's nearest neighbours are 2.52 Å apart. A Löwdin charge depends on its basis, and suits only a comparison of the two places.", "clean_core": {"atoms_unlike_the_crystal's_by_common_neighbour_analysis_in_4.36_ang_of_line": {"bcc": 2, "hcp": 10, "other": 8}}, "at_the_core": {"ang_from_the_core's_middle": 3.7, "side": "the extra half-plane's (compressed)", "clean_site's_Voronoi_volume_percent_over_the_crystal's": -2.4, "nearest_atoms": "11 Cu at 2.36–2.74 Å", "ang_off_its_site": 0.14, "host_atoms_that_moved_over_0.3_bonds": 0, "Lowdin_charge_e": -0.66, "moment_added_to_the_cell_muB": 0.0, "atoms": ["S 0.00 0.00 0.00", "Cu 0.50 1.97 1.20", "Cu -2.36 -0.09 -0.07", "Cu -0.89 1.99 -0.96", "Cu 1.21 -0.12 -2.06", "Cu 2.38 -0.07 0.20", "Cu -1.15 -0.12 2.16", "Cu -1.19 -0.11 -2.25", "Cu -1.14 -2.22 -0.67", "Cu 1.30 -2.22 -0.59", "Cu 1.24 -0.14 2.35", "Cu 0.08 -2.25 1.57", "Cu 1.93 2.05 -1.08", "Cu -2.27 1.99 1.27", "Cu -2.37 -2.21 1.50", "Cu 0.07 -2.22 -2.83", "Cu 2.53 -2.16 1.63"]}, "in_the_perfect_crystal": {"nearest_atoms": "12 Cu at 2.54–2.55 Å", "ang_off_its_site": 0.0, "host_atoms_that_moved_over_0.3_bonds": 0, "Lowdin_charge_e": -0.65, "moment_added_to_the_cell_muB": 0.0, "atoms": ["S 0.00 0.00 0.00", "Cu -1.27 -2.07 -0.73", "Cu 1.27 0.01 2.20", "Cu 0.00 -2.08 1.47", "Cu -1.27 0.00 2.20", "Cu -1.27 0.00 -2.20", "Cu 1.28 -2.07 -0.74", "Cu 1.27 2.08 0.73", "Cu -2.55 0.00 0.00", "Cu 1.28 0.00 -2.21", "Cu -1.28 2.08 0.73", "Cu 2.55 0.01 0.00", "Cu 0.00 2.08 -1.47", "Cu 0.00 -2.07 -2.93", "Cu -2.54 -2.07 1.46", "Cu 0.00 2.08 2.92", "Cu 2.54 -2.06 1.46", "Cu -2.54 2.07 -1.46", "Cu 2.54 2.07 -1.46"]}}, "run_times": ["PBEsol relaxation of the host alone in the dipole's cell, with a search for lower electronic states, in our DFT code (744 atoms): 177 s on one H200.", "a search of a defect's sites and shapes, with the learned potential PET-MAD, 2 runs (288 to 744 atoms): 118 to 279 s each on 16 vCPUs (AMD EPYC).", "PBEsol relaxation of the defect in the dipole's cell, with a search for lower electronic states, in our DFT code, 3 runs (744 atoms): 162 to 171 s each on one H200.", "PBEsol relaxation of the defect in the dipole's cell, with a search for lower electronic states, in our DFT code, 2 runs (744 atoms): 168 to 178 s each on one H100.", "PBEsol single point of the host alone in the dipole's cell, on a finer mesh, in our DFT code (744 atoms): 81 s on one H200.", "PBEsol single point of the defect in the dipole's cell, on a finer mesh, in our DFT code (744 atoms): 104 s on one H100.", "PBEsol single point of the defect in the dipole's cell, on a finer mesh, in our DFT code, 2 runs (744 atoms): 82 to 84 s each on one H200.", "r²SCAN single point of the defect in the dipole's cell, with a search for lower electronic states, in our DFT code (744 atoms): 260 s on one H200.", "r²SCAN single point of the host alone in the dipole's cell, with a search for lower electronic states, in our DFT code (744 atoms): 252 s on one H200.", "RPBE single point of the defect in the dipole's cell, with a search for lower electronic states, in our DFT code (744 atoms): 167 s on one H100.", "RPBE single point of the host alone in the dipole's cell, with a search for lower electronic states, in our DFT code (744 atoms): 149 s on one H200.", "PBEsol relaxation of the host alone in the perfect supercell, with a search for lower electronic states, in our DFT code (288 atoms): 675 s on 16 vCPUs (AMD EPYC).", "PBEsol relaxation of the defect in the perfect supercell, with a search for lower electronic states, in our DFT code (288 atoms): 984 s on 16 vCPUs (AMD EPYC).", "PBEsol single point of the host alone in the perfect supercell, on a finer mesh, in our DFT code (288 atoms): 26 s on one H200.", "PBEsol single point of the defect in the perfect supercell, on a finer mesh, in our DFT code (288 atoms): 24 s on one H200.", "r²SCAN single point of the defect in the perfect supercell, with a search for lower electronic states, in our DFT code (288 atoms): 1,486 s on 16 vCPUs (AMD EPYC).", "r²SCAN single point of the host alone in the perfect supercell, with a search for lower electronic states, in our DFT code (288 atoms): 1,146 s on 16 vCPUs (AMD EPYC).", "RPBE single point of the defect in the perfect supercell, with a search for lower electronic states, in our DFT code (288 atoms): 808 s on 16 vCPUs (AMD EPYC).", "RPBE single point of the host alone in the perfect supercell, with a search for lower electronic states, in our DFT code (288 atoms): 707 s on 16 vCPUs (AMD EPYC)."]}